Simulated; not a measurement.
{"property": "nucleation of a metal on a surface: a small cluster, flat against heaped", "metal": "Ru", "atoms": 3, "substrate": "TiN(111), with a full layer of O in the places of the next N", "series": ["Ru clusters on TiN(111), with a full layer of O in the places of the next N, by the number of atoms", "Clusters of 3 atoms on TiN(111), with a full layer of O in the places of the next N, by the metal", "Clusters of 3 Ru atoms, by the substrate"], "slab": "The slab was cut from the bulk crystal, with 7 atomic layers, of which 4 are Ti. The lowest 3 are held at the bulk's places. A held layer of O covers its back. Its cell has 108 atoms. The full, ordered layer is an idealised ending.", "method": "Plane-wave PAW DFT, with a dipole correction, a 3×3 k-mesh and 0.15 eV of Gaussian smearing, from which the energies are extrapolated to none. r²SCAN+rVV10 (cutoff 570 eV) chose the structures. RPBE (510 eV) and PBEsol (510 eV) relaxed those again wherever they give a value, with no wider search. All are on r²SCAN+rVV10's lattice. In the DFT code each final energy had a search for lower electronic states with collinear spins, which doesn't try every magnetic order. There is no spin–orbit, zero-point or thermal term, and no vibrations were calculated. The free atom is in each method's lowest state, which needn't be the real atom's.", "search": "The learned potentials PET-MAD-S v1.6.0 and PET-OMat-S v1.0.0 (with D3) and a third one relaxed 370 random, grown and altered starts, and any that split or came within 4.3 Å of its periodic image was dropped. r²SCAN+rVV10 at 450 eV on a 2×2 k-mesh shifted off Γ began to relax 18 of their low structures, and went on with 6, of which 2 had the full settings. A potential also chose some of the relaxations' steps, but every structure here ends on DFT's own forces (at most 0.06 eV/Å, or 0.08 in the other relaxed methods).", "definitions": "A cluster is heaped if an atom sits on top of others, or stands over 1.2 Å above one and clearly further from the slab, so an upright one counts. Any other is called flat, and can be tilted, puckered or even three-dimensional. Either may be a saddle. One under which a bond of the slab has parted counts apart, as reacted. Reactions, alloying and defects weren't searched for. But for their difference, the energies are of the lower of flat and heaped, and a positive binding is a gain.", "known_errors": "This method missed our own marks against measurements. In r²SCAN+rVV10, dimers' binding on metals had a median error of 47% (0.09 eV; always guessing the measured median gives 34%), too strong in 6 of 14, with the right sign in 10 of 11 changes over 0.1 eV. Lone atoms' binding, nearly all on metals, had a median error of 26% (0.53 eV; always guessing the measured median gives 15%), too strong in 21 of 26, with the right sign in 48 of 62 changes over 0.1 eV. Whether the flat cluster of six is the lower gave the observed wetting in 50 of 59 pairs, and wrongly said 'wets' in 9 and 'does not wet' in 0, while guessing that metals alone are wetted gets 50. No nitride, silica or passivated face was among these. A search of twice the effort from another seed, on 25 random pairs of this sort, ended over 0.1 eV lower for 8 of 129 structures and as much higher for 1 (by at most 1.2 eV, or 11% of that one's binding against free atoms). It found 6 forms that the first hadn't, and missed 3. With a denser mesh (and a metal one layer thicker) or a wider sheet, the binding per atom of 12 clusters of four against free atoms moved by at most 0.09 eV (2%). Heaped less flat moved by at most 0.11 eV (10% of its mean size), but for one case whose new search missed the lowest heap, by 2.0 eV.", "doubts": ["Some of these results are doubtful; see the notes after them."], "energies_eV": {"heaped less flat, for the whole cluster (positive if flat is lower)": {"r²SCAN+rVV10": 0.15, "RPBE": -0.32, "PBEsol": 0.04}, "binding per atom, against lone adatoms": {"r²SCAN+rVV10": 0.37, "RPBE": 0.75, "PBEsol": 0.17}, "binding of the last atom, against a lone adatom": {"r²SCAN+rVV10": 1.41, "RPBE": 1.99, "PBEsol": 0.79}, "energy per atom over the bulk metal": {"r²SCAN+rVV10": 3.41, "RPBE": 3.12, "PBEsol": 3.88}, "binding per atom, against free atoms": {"r²SCAN+rVV10": 3.26, "RPBE": 2.86, "PBEsol": 3.88}}, "agreement_on_the_sign": {"heaped less flat, for the whole cluster (positive if flat is lower)": "the methods disagree", "binding per atom, against lone adatoms": "all 3 methods agree"}, "changes_of_form": ["The methods' values for the flat cluster are of unlike magnetic states, whose atoms' moments sum to 8.1 μB in r²SCAN+rVV10, 7.7 μB in RPBE and 4.7 μB in PBEsol."], "structures_in_r²SCAN+rVV10": {"surface_cell_ang": [[10.35, 0.0], [-5.17, 8.96]], "flat": {"shape": "planar", "raised_atoms": 0, "distances_between_neighbours_ang": [2.39, 2.4, 2.4], "each_atom's_nearest_in_the_slab_ang": ["O 2.11", "O 2.11", "O 2.11"], "heights_over_the_clean_slab's_highest_atom_but_H_ang": [2.15, 2.15, 2.15], "largest_move_of_a_slab_atom_but_H_ang": 0.08, "bader_charge_e": 1.13, "atoms'_Hirshfeld_moments_muB": [2.7, 2.7, 2.7], "moment_of_the_cell_muB": 8.4, "work_function_eV": 4.44, "binding_within_the_cluster_lifted_off_and_frozen_eV": 6.55, "binding_of_that_frozen_cluster_to_the_slab_eV": 3.23, "distance_to_its_periodic_image_ang": 8.4, "atoms_from_its_middle_ang": ["Ru 0.69 -1.20 0.00", "Ru 0.69 1.20 0.00", "Ru -1.38 0.00 0.00"], "nearest_slab_atoms_ang": ["O -1.76 0.00 -2.07", "O 0.88 1.53 -2.07", "O 0.88 -1.52 -2.07"]}, "heaped": {"shape": "planar", "raised_atoms": 1, "distances_between_neighbours_ang": [2.29, 2.33, 2.33], "each_atom's_nearest_in_the_slab_ang": ["O 2.12", "O 2.12", "O 4.39"], "heights_over_the_clean_slab's_highest_atom_but_H_ang": [2.17, 2.17, 4.2], "largest_move_of_a_slab_atom_but_H_ang": 0.08, "bader_charge_e": 0.82, "atoms'_Hirshfeld_moments_muB": [2.1, 2.1, 2.6], "moment_of_the_cell_muB": 6.9, "work_function_eV": 4.43, "binding_within_the_cluster_lifted_off_and_frozen_eV": 6.53, "binding_of_that_frozen_cluster_to_the_slab_eV": 3.1, "distance_to_its_periodic_image_ang": 8.4, "atoms_from_its_middle_ang": ["Ru -0.03 -1.14 -0.68", "Ru -0.03 1.14 -0.68", "Ru 0.06 0.00 1.35"], "nearest_slab_atoms_ang": ["O -0.09 1.51 -2.77", "O -0.09 -1.52 -2.77"]}}, "lone_adatom": {"binding_against_the_free_atom_eV": {"r²SCAN+rVV10": 2.89, "RPBE": 2.11, "PBEsol": 3.71}, "in_r²SCAN+rVV10": {"each_atom's_nearest_in_the_slab_ang": ["O 2.10, O 2.10, O 2.10"], "heights_over_the_clean_slab's_highest_atom_but_H_ang": [1.04], "largest_move_of_a_slab_atom_but_H_ang": 0.18, "bader_charge_e": 0.64, "atoms'_Hirshfeld_moments_muB": [2.0], "moment_of_the_cell_muB": 2.1, "work_function_eV": 4.65}}, "free_atom's_unpaired_electrons": {"r²SCAN+rVV10": 4.0, "RPBE": 4.0, "PBEsol": 4.0}, "bulk_metal_cohesive_energy_eV": {"r²SCAN+rVV10": 6.67, "RPBE": 5.98, "PBEsol": 7.77}, "clean_slab_in_r²SCAN+rVV10": {"work_function_eV": 5.64}, "other_runs": "Those of the lone adatom, the clean slab and the other references are in this pair's record of two atoms, and each smaller cluster's in its own.", "notes_on_the_results": {"doubts": ["With 2 atoms a structure that is over 1 eV lower counts as reacted only because it stretches a bond by under 0.3 Å past our limit. So energies that use that size rest on that limit, and can jump between sizes or metals.", "With 2 Ru a reacted structure lies lower in r²SCAN+rVV10, so the intact ones that the energies use are only metastable."]}, "run_times": ["relaxations with a learned potential, and not DFT, 4 runs (111 atoms): 1 to 11 s each on one shared H100.", "search for a cluster's structures on the learned potential PET-MAD-S v1.6.0 (111 atoms): 335 s on 8 vCPUs (Intel Xeon).", "search for a cluster's structures on the learned potential PET-OMat-S v1.0.0 (111 atoms): 319 s on 8 vCPUs (AMD EPYC).", "r²SCAN+rVV10 points of a first look at a cluster, in the DFT code, 9 runs (111 atoms): 123 to 205 s each on 16 vCPUs (AMD EPYC).", "r²SCAN+rVV10 points of a first look at a cluster (first steps chosen on PET-MAD-S v1.6.0, corrected to them), in the DFT code, 5 runs (111 atoms): 153 to 252 s each on 16 vCPUs (AMD EPYC, Intel Xeon).", "r²SCAN+rVV10 points of a first look at a cluster (first steps chosen on PET-OMat-S v1.0.0, corrected to them), in the DFT code, 4 runs (111 atoms): 164 to 207 s each on 16 vCPUs (AMD EPYC).", "r²SCAN+rVV10 points that relax a cluster, in the DFT code (111 atoms): 220 s on 16 vCPUs (AMD EPYC).", "r²SCAN+rVV10 points that relax a cluster (first steps chosen on PET-MAD-S v1.6.0, corrected to them), in the DFT code (111 atoms): 132 s on 8 vCPUs (AMD EPYC).", "r²SCAN+rVV10 points that relax a cluster, with the search for lower states, in the DFT code, 2 runs (111 atoms): 666 to 869 s each on 32 vCPUs (AMD EPYC).", "RPBE points that relax a cluster, with the search for lower states, in the DFT code, 2 runs (111 atoms): 532 to 569 s each on 32 vCPUs (AMD EPYC).", "PBEsol points that relax a cluster, with the search for lower states, in the DFT code, 2 runs (111 atoms): 436 to 932 s each on 32 vCPUs (AMD EPYC).", "r²SCAN+rVV10 single points of a cluster lifted off its slab, with the search for lower states, in the DFT code, 2 runs (3 atoms): 163 to 184 s each on 8 vCPUs (AMD EPYC)."]}